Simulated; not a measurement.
{"formula": "Ti4VS8", "space_group": "C2/m", "property": "magnetic ground state among collinear orders", "method": {"name": "r²SCAN", "program": "dft", "known_error": "On metals of V to Ni other than oxides and halides in our tests, it told rightly whether a magnet has a net moment or is an antiferromagnet in 82 of 96, made strong magnets' net moments 14% too large on average, and gave moments to 13 of 22 that have no magnetic order. Its competing phases and elements may have used any of our builds. Put on one zero, their energies agreed within 0.13 meV per atom in nine of ten, but about one magnetic run in fifty ended in another state."}, "notes": ["The moments are spins alone, and a site's is that within a sphere whose radius is about 0.4 of its atom's shortest bond.", "A label such as Ti2 counts that element's sites, in the structure's order.", "Plain r²SCAN's moments in the antiferromagnetic metals that we tested were about right where the measured ones are large, but 1 to 2 μB too high where those are about 2 μB or less. Plain r²SCAN also gives moments, small or large, to many metals that have no magnetic order.", "Without a U, r²SCAN can turn an insulating sulfide or selenide with moments into a metal, as r²SCAN did GaV₄S₈ in our tests, though most such metals had no gap in HSE06 either."], "caution": "Some of these results are doubtful; see the notes after them.", "structure": {"cell": {"a": 11.682, "b": 6.849, "c": 8.257, "beta": 134.31}, "sites": [["Ti", "4g", 0, 0.2616, 0], ["Ti", "4i", 0.2603, 0, 0.5078], ["V", "2c", 0, 0, 0.5], ["S", "4i", 0.0307, 0, 0.8267], ["S", "4i", 0.4578, 0, 0.1662], ["S", "8j", 0.2095, 0.2456, 0.6684]], "relaxed_in": "r²SCAN", "starting_structure": "a guess, made by putting other elements into another crystal's structure, and relaxing or resizing it with learned potentials"}, "values": {"magnetic_order": "antiferromagnetic", "kind_of_order_is_decided_in_this_method": true, "net_moment_μB_per_formula_unit": 0.0, "site_moments_μB": {"Ti2": [0.09, -0.09], "V": [1.97, -1.97]}, "list_of_orders": [{"order": "the ground state's order (spins opposed in all of the V–V pairs at 6.77 Å and none at 6.83 Å)", "energy_meV_per_magnetic_atom": -8.5}, {"order": "spins opposed in all of the V–V pairs at 6.77 Å and all at 6.83 Å", "energy_meV_per_magnetic_atom": -3.9}, {"order": "spins opposed in half of the V–V pairs at 6.77 Å and half at 6.83 Å", "energy_meV_per_magnetic_atom": -3.1}, {"order": "spins opposed in none of the V–V pairs at 6.77 Å and all at 6.83 Å", "energy_meV_per_magnetic_atom": -2.2}, {"order": "parallel spins", "energy_meV_per_magnetic_atom": 0}]}, "ground_state": {"method": "r²SCAN", "program": "dft", "energy_above_hull_meV_per_atom": 0}, "notes_on_the_results": {"notes": ["By their coarse meshes of k-points, the list's energies can be several meV off.", "Learned potentials relaxed some other structures of this formula and put them higher, and DFT didn't calculate them, so one may still be lower.", "Spins are opposed in all of the V–V pairs at 6.77 Å and in none at 6.83 Å. With its spins parallel, the net moment is 2.28 μB per formula unit, which counts the spin outside the spheres too.", "This is the lowest state found from six collinear starts. The list's distances and energies, per V, are from rougher runs with fewer k-points, on the structure relaxed from parallel spins. With the full k-points, and relaxed only where that promised a gain, this state lies 7.8 meV per V below parallel spins. Relaxing this order promised next to no gain, so its structure is the one to which the parallel start relaxed. The list leaves out the state without moments, which lies at +1091."]}}